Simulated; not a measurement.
{"formula": "K2RhH2F8", "space_group": "P2_1/c", "property": "effective masses", "method": {"name": "r²SCAN without spin–orbit coupling or phonons, as the bare bands' conductivity masses, averaged over each edge's carriers at 300 K", "program": "The DFT code and BoltzTraP2 26.3.1"}, "notes": ["A carrier's mass is the harmonic mean over directions.", "The distance to the next band is the least at one k-point, among the states within 0.1 eV of the edge.", "A density-of-states mass is that of one band with both spins which would hold as many carriers.", "The moments are held in their order, which a real crystal may have lost at 300 K. Another order, even of nearly the same energy, can halve or double a heavy mass.", "Values are capped at 50 mₑ. A heavier mass is only rough, and the interpolation's noise can make it far too light.", "The remaining notes are on the crystal's structure and ground state.", "r²SCAN can choose the wrong magnetic order, or give one to a crystal that really has none."], "caution": "Some of these results are doubtful; see the notes after them.", "structure": {"cell": {"a": 5.293, "b": 8.042, "c": 8.538, "beta": 92.15}, "sites": [["K", "4e", 0.4232, 0.1851, 0.709], ["Rh", "2a", 0, 0, 0], ["H", "4e", 0.1405, 0.6664, 0.0545], ["F", "4e", 0.0918, 0.2336, 0.9627], ["F", "4e", 0.1766, 0.0057, 0.1977], ["F", "4e", 0.2974, 0.5685, 0.4022], ["F", "4e", 0.303, 0.6108, 0.0631]], "relaxed_in": "r²SCAN", "starting_structure": "a guess, made by putting other elements into another crystal's structure, and relaxing or resizing it with learned potentials"}, "values": {"electron_mass_mₑ": 34, "electron_masses_by_direction_mₑ": {"along a": 12, "normal to the ab plane": "over 50", "along b": "over 50"}, "electron_density_of_states_mass_mₑ": 17, "effective_density_of_conduction_states_at_300_K_per_cm3": 1.8e+21, "conduction_bottom_at": "Γ", "distance_to_the_next_conduction_band_of_its_spin_eV": 0.0, "distance_to_the_conduction_bottom_of_the_other_spin_eV": 1.9, "hole_mass_mₑ": 36, "hole_masses_by_direction_mₑ": {"at 2° from c": 26, "along b": 29, "at 2° from the normal to the bc plane": "over 50"}, "hole_density_of_states_mass_mₑ": 11, "effective_density_of_valence_states_at_300_K_per_cm3": 8.6e+20, "valence_top_at": "Γ", "distance_to_the_next_valence_band_of_its_spin_eV": 0.0, "distance_to_the_valence_top_of_the_other_spin_eV": 0.29}, "ground_state": {"method": "r²SCAN", "program": "dft", "energy_above_hull_meV_per_atom": 0, "magnetic_order": "ferromagnetic", "kind_of_order_is_decided_in_this_method": false}, "notes_on_the_results": {"notes": ["Electrons, whose edge lies at Γ: 11.5 mₑ along a, 2000 normal to the ab plane and 12000 along b, with a harmonic mean of 34.4. Their density-of-states mass, that of one band with both spins which would hold as many carriers as all their valleys do, is 17.0 mₑ. Two bands of one spin meet at the edge, to within 5 meV. The other spin's edge lies about 1.90 eV higher.", "Holes, whose edge lies at Γ: 26.2 mₑ at 2° from c, 29.3 along b and 97 at 2° from the normal to the bc plane, with a harmonic mean of 36.3. Their density-of-states mass, that of one band with both spins which would hold as many carriers as all their valleys do, is 10.5 mₑ. At the edge's own wavevector, the next band of its spin lies 0.10 eV lower. Among the states within 0.1 eV of the edge, that vertical distance falls to zero. The other spin's edge lies about 0.29 eV lower.", "The gap of these bands, 0.76 eV, is well under HSE06's, 2.57, so their edges may be other states than the real ones, or have other shapes.", "The remaining notes are on the crystal's structure and ground state.", "The magnetic order is undecided, since the lowest states are too close to rank with confidence.", "The gap depends on the order: in r²SCAN and on the same k-points, another state, with opposed spins and no net moment, has a gap that is 0.07 eV wider.", "Without a U, the gap in r²SCAN of a compound with moments on an open d shell can be several times too narrow.", "The ground state leaves out spin–orbit coupling, which is strong on Rh, and can change or remove the moments, and with them the order and any gap."], "on_the_method": {"known_error": "We have no test on magnets or on bands as narrow as its electrons' and holes', whose masses depend strongly on the functional, and whose real carriers often hop as small polarons."}}, "run_times": {"this_property": ["r²SCAN single point with band energies, 4 runs (26 atoms, 128 k-points, spin-polarised): from 23 s (bands at 48 k-points) to 56 s (bands at 320 k-points) on 16 vCPUs (AMD EPYC), summing to 2.6 min.", "BoltzTraP2, band interpolation and Boltzmann transport (26 atoms, 10 bands, 117 irreducible k-points): 4 s on 4 vCPUs (AMD EPYC).", "Together these used 41 vCPU-minutes."]}}